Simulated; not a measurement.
{"material": "P-31c Ti₆O(0001) on F-43m BN(111)B", "family": "metals on semiconductors and insulators", "design": {"substrate": "BN F-43m", "film": "Ti6O", "fit": 1}, "method": "One abrupt interface between two stoichiometric slabs in vacuum, at 0 K, with the film strained to the substrate. Indices are on the axes of each space group's standard setting. Each crystal was relaxed beforehand in r²SCAN+rVV10 in VASP. The learned potential PET-MAD ranked its faces and endings, and with D3 chose the arrangement, and but for magnetic metals and some other magnets set the film's thinning and inner displacements and each slab's far face, which DFT holds as they are. r²SCAN+rVV10 in our DFT code (PAW, 480 eV, dipole correction) relaxed up to 6 Å on each side of the interface, and the same atoms of each slab alone, for up to three pairs of endings. The values are those of the pair with the highest work of separation less the cost of its two cuts, which is the potential's less what the bare slabs gain in DFT. Band edges are those of the unstrained bulk crystals in HSE06, plus any spin–orbit shift from r²SCAN in VASP, lined up by the atoms' potentials in each slab's middle, and followed to the interface along any field there.", "check_against_measurements": {"summary": "The barriers were compared with published measurements on 249 pairs, whatever face was measured and with a pair's two barriers related by its measured gap, and were 0.45 eV off for electrons and 0.53 for holes (root mean square), with the largest misses on wide gaps. Their differences between two substrates under one metal beat predicting none, though for electrons only narrowly without the gaps of over 5 eV, but those between two metals on one substrate didn't: they were 0.44 eV off against 0.38, though 70% of those measured at 0.2 eV or more had the right sign. The works were compared with those of 62 pairs, mostly from liquid drops on ceramics or glass and then raised by 28% (the median by which the solid metals' calculated surface energies exceed their liquids' measured surface tensions), and were 0.76 J/m² too high on average, most of all on nitrides, SiC and diamond, and their differences were worse than predicting none (1.04 against 0.54 J/m²). The dipole is unchecked. Where two metals' barriers were calculated to differ by 0.65 eV or more, the measured difference was typically a third of that, so a ranking of metals is the calculation's, and may not hold in real contacts. The 25 electron barriers that were calculated at 0.6 eV or less, with 1.5 eV or more for holes, were 0.5 eV too low on average. About a fifth of the library was added after this comparison: most of its magnets, ordered alloys and semimetals, every crystal of over 24 atoms, and those with Pr, Nd or a noble gas. Eleven electron barriers with those metals, seven of them Cr's, were then 0.77 eV off, or 0.43 without Cr on BN, which was 2.2 eV too low. Three more were stopped unfinished.", "properties": {"electron barrier": {"bar": "missed, with an error in a change of substrate of 0.63 eV, against a bar of 0.40 and 1.31 for predicting no change", "least_change_taken_as_resolved": "0.65 eV"}, "hole barrier": {"bar": "missed, with an error in a change of substrate of 0.80 eV, against a bar of 0.40 and 1.71 for predicting no change", "least_change_taken_as_resolved": "0.8 eV"}}, "failed": {"a barrier's change between two metals on one substrate": "an error of 0.44 eV, against a bar of 0.40 and 0.38 for predicting no change", "work of separation": "an error in a change of 1.04 J/m², against a bar of 0.45 and 0.54 for predicting no change"}}, "known_limit": "Against measurements of liquid metals on crystals with a gap, this method's works of separation did worse than predicting no change. They are those of ideal, clean faces, and can be many times the measured ones, above all on diamond, SiC and nitrides. Our DFT code often warns that a k-mesh, which is shifted off Γ, lacks the crystal's symmetry. For 107 bulk crystals with that warning, the HSE06 gaps were within 0.1 eV of VASP's. Its effect on the slabs is untested.", "warnings": ["Nothing tests how far the two crystals would react in time, or whether this interface could be grown. Other faces, endings or oxygen contents can give very different values."], "caution": "Some of these results are doubtful; see the notes after them.", "substrate": {"formula": "BN", "space_group": "F-43m", "lattice_lengths_A": [3.611, 3.611, 3.611], "face": "(111)B", "cells_in_the_ending": 4, "outer_planes_before_relaxing": "B, N₄ at 1.6 Å, B₄ at 2.1 Å", "on_the_relaxed_bare_face": "each element's outermost atom lies at a depth of 0.0 Å for B and 0.5 Å for N", "hse06_gap_eV": 5.79, "r2scan_rvv10_gap_without_spin_orbit_coupling_eV": 4.96, "spin_orbit_coupling_included": false, "bare_ionisation_energy_eV": 6.73, "bare_electron_affinity_eV": 0.94}, "film": {"formula": "Ti6O", "space_group": "P-31c", "lattice_lengths_A": [5.097, 5.097, 9.437], "face": "(0001)", "cells_in_the_ending": 1, "outer_planes_before_relaxing": "Ti₃, Ti₃ at 2.2 Å", "on_the_relaxed_bare_face": "each element's outermost atom lies at a depth of 0.0 Å for Ti and 3.4 Å for O", "note": "The lattice lengths are the unstrained crystal's, and the bare levels the strained film's.", "bare_work_function_eV": 4.64}, "fit": "1 cell of Ti₆O(0001) on 4 of BN(111)B, with [2-1-10] along [10-1], in 22.6 Å² and 93 atoms; the film is strained by +0.2% and +0.2% in the plane and +0.1% along its normal", "values": {"electron_barrier_eV": 4.57, "hole_barrier_eV": 1.22, "work_of_separation_J_per_m2": 4.57, "shortest_distance_across_A": 2.05, "interface_dipole_eV": -0.88}, "standard_errors": {"electron_barrier_eV": 0.13, "hole_barrier_eV": 0.13, "interface_dipole_eV": 0.13}, "definitions": {"electron_barrier_eV": "The substrate's conduction edge less the Fermi level.", "hole_barrier_eV": "The Fermi level less the substrate's valence edge.", "work_of_separation_J_per_m2": "The energy to part the interface into two relaxed slabs, with the film still strained.", "shortest_distance_across_A": "The shortest distance between an atom of the substrate and one of the film.", "interface_dipole_eV": "How far joining raises the film's levels against the substrate's, from where a common vacuum level puts them.", "standard_errors": "Rough allowances for tied endings, a field in a slab, charge in r²SCAN's bands or a semimetal's gap on the k-mesh. They aren't statistical, and leave out the method's own error."}, "search": ["the learned potential PET-MAD, with D3's dispersion, relaxed 64 placings of 4 pairs of endings, and has a work of separation of 5.23 J/m² for this one", "BN(111)B is made neutral by a partly filled outer plane, and ends, before relaxing and in 4 cells of its face, in B, N₄ at 1.6 Å, B₄ at 2.1 Å", "Ti₆O ends, before relaxing and in one cell of its face, in Ti₃, Ti₃ at 2.2 Å"], "other_endings": [], "bonding": "shortest distance across 2.05 Å (Ti–N, the film's atom first); contacts within 1.17 times their covalent radii and 0.7 Å of both atoms' shortest: Ti–N 13.3 per nm² at 2.05–2.08 Å, Ti–B 31.0 per nm² at 2.17–2.63 Å", "structure": {"cell_A": [[5.106, 0.0, 0.0], [-2.553, 4.422, 0.0], [0.0, 0.0, 44.8]], "symbols": "B B B N N N N B B B B N N N N B B B B N N N N B B B B N N N N B B B B N N N N B B B B N N N N B B B B N N N N B B B B N N N N B B B B N N N N B O Ti Ti Ti Ti Ti Ti O Ti Ti Ti Ti Ti Ti O Ti Ti Ti Ti Ti Ti", "substrate_atoms": 72, "positions_from_the_learned_potential_A": [[-1.22, 2.18, 6.64], [0.0, 0.06, 6.64], [1.22, 2.18, 6.64], [1.23, 0.76, 6.82], [-0.0, 2.9, 6.82], [3.88, 0.76, 6.82], [2.55, 2.95, 6.77], [0.0, 2.96, 8.39], [1.29, 0.73, 8.39], [2.55, 2.95, 8.48], [3.82, 0.73, 8.39], [2.55, 1.47, 8.92], [1.28, 3.69, 8.92], [-0.0, 1.47, 8.95], [-1.28, 3.69, 8.92], [1.28, 3.68, 10.5], [2.55, 1.47, 10.5], [-1.28, 3.68, 10.5], [0.0, 1.47, 10.5], [-1.28, 2.21, 11.02], [0.0, 0.0, 11.02], [1.28, 2.21, 11.02], [2.55, -0.0, 11.02], [0.0, 0.0, 12.58], [-1.28, 2.21, 12.58], [2.55, -0.0, 12.58], [1.28, 2.21, 12.58], [-0.0, 2.95, 13.1], [1.28, 0.74, 13.1], [2.55, 2.95, 13.1], [3.83, 0.74, 13.1], [1.28, 0.74, 14.67], [0.0, 2.95, 14.67], [3.83, 0.74, 14.67], [2.55, 2.95, 14.67], [1.28, 3.68, 15.19], [2.55, 1.47, 15.19], [-1.28, 3.68, 15.19], [0.0, 1.47, 15.19], [2.55, 1.47, 16.75], [1.28, 3.68, 16.75], [-0.0, 1.47, 16.75], [-1.28, 3.68, 16.75], [0.0, 0.0, 17.27], [-1.28, 2.21, 17.27], [2.55, -0.0, 17.27], [1.28, 2.21, 17.27], [-1.28, 2.21, 18.84], [-2.55, 4.42, 18.84], [1.28, 2.21, 18.84], [-0.0, 4.42, 18.84], [1.28, 0.74, 19.36], [0.0, 2.95, 19.36], [3.83, 0.74, 19.36], [2.55, 2.95, 19.36], [-0.0, 2.95, 20.92], [1.28, 0.74, 20.92], [2.55, 2.95, 20.92], [3.83, 0.74, 20.92], [2.55, 1.48, 21.43], [1.28, 3.68, 21.43], [0.0, 1.48, 21.43], [-1.28, 3.68, 21.43], [1.28, 3.7, 23.0], [2.57, 1.47, 23.0], [-1.28, 3.68, 23.01], [-0.01, 1.46, 23.0], [3.83, 2.21, 23.5], [2.55, 4.42, 23.5], [1.27, 2.21, 23.53], [2.55, 0.0, 23.5], [1.27, 2.21, 25.07], [0.54, 3.48, 38.16], [1.37, 2.06, 37.16], [-1.1, 3.48, 37.17], [3.91, 0.48, 37.16], [-0.3, 1.99, 34.94], [2.22, 0.53, 34.94], [2.26, 3.49, 34.93], [0.54, 0.54, 33.72], [3.97, 0.53, 32.49], [-1.17, 3.5, 32.49], [1.39, 1.99, 32.48], [2.19, 3.43, 30.19], [2.22, 0.56, 30.27], [-0.26, 2.02, 30.19], [0.52, 3.5, 29.01], [1.26, 2.22, 27.26], [-1.23, 3.66, 27.99], [3.82, 0.68, 27.99], [-1.27, 2.21, 25.57], [2.53, 0.02, 25.54], [2.54, 4.41, 25.57]], "relaxed_positions_A": [[-1.22, 2.18, 6.64], [0.0, 0.06, 6.64], [1.22, 2.18, 6.64], [1.23, 0.76, 6.82], [0.0, 2.9, 6.82], [3.88, 0.76, 6.82], [2.55, 2.95, 6.77], [0.0, 2.96, 8.39], [1.29, 0.73, 8.39], [2.55, 2.95, 8.48], [3.82, 0.73, 8.39], [2.55, 1.47, 8.92], [1.28, 3.69, 8.92], [-0.0, 1.47, 8.95], [-1.28, 3.69, 8.92], [1.28, 3.68, 10.5], [2.55, 1.47, 10.5], [-1.28, 3.68, 10.5], [0.0, 1.47, 10.5], [-1.28, 2.21, 11.02], [0.0, 0.0, 11.02], [1.28, 2.21, 11.02], [2.55, 0.0, 11.02], [0.0, 0.0, 12.58], [-1.28, 2.21, 12.58], [2.55, 0.0, 12.58], [1.28, 2.21, 12.58], [0.0, 2.95, 13.1], [1.28, 0.74, 13.1], [2.55, 2.95, 13.1], [3.83, 0.74, 13.1], [1.28, 0.74, 14.67], [0.0, 2.95, 14.67], [3.83, 0.74, 14.67], [2.55, 2.95, 14.67], [1.28, 3.68, 15.19], [2.55, 1.47, 15.19], [-1.28, 3.68, 15.19], [0.0, 1.47, 15.19], [2.55, 1.47, 16.75], [1.28, 3.68, 16.75], [0.0, 1.47, 16.75], [-1.28, 3.68, 16.75], [0.0, 0.0, 17.27], [-1.28, 2.21, 17.27], [2.55, 0.0, 17.27], [1.28, 2.21, 17.27], [-1.28, 2.21, 18.84], [-2.55, 4.42, 18.84], [1.28, 2.21, 18.84], [0.0, 4.42, 18.84], [1.28, 0.74, 19.36], [0.0, 2.95, 19.36], [3.83, 0.74, 19.36], [2.55, 2.95, 19.36], [-0.0, 2.95, 20.92], [1.28, 0.73, 20.92], [2.55, 2.95, 20.92], [3.83, 0.74, 20.93], [2.55, 1.47, 21.44], [1.28, 3.68, 21.44], [0.0, 1.47, 21.44], [-1.28, 3.68, 21.43], [1.28, 3.7, 23.02], [2.56, 1.46, 23.02], [-1.27, 3.68, 23.02], [-0.01, 1.46, 23.01], [3.83, 2.2, 23.51], [2.55, 4.42, 23.51], [1.27, 2.21, 23.54], [2.56, -0.0, 23.52], [1.25, 2.24, 25.07], [0.55, 3.49, 38.15], [1.37, 2.07, 37.15], [-1.1, 3.49, 37.16], [3.92, 0.49, 37.15], [-0.3, 2.0, 34.92], [2.23, 0.54, 34.93], [2.26, 3.5, 34.92], [0.55, 0.55, 33.71], [3.97, 0.55, 32.48], [-1.16, 3.51, 32.48], [1.39, 2.0, 32.47], [2.2, 3.44, 30.19], [2.26, 0.56, 30.27], [-0.25, 2.02, 30.2], [0.53, 3.5, 29.0], [1.24, 2.25, 27.24], [-1.22, 3.65, 27.96], [3.81, 0.67, 27.95], [-1.29, 2.26, 25.55], [2.52, 0.05, 25.6], [2.49, 4.46, 25.56]], "largest_force_eV_per_A": 0.066}, "notes_on_the_results": {"warnings": ["The slab of BN carries a field, by which its levels are put 0.89 eV higher at the interface than in its middle. The values are less sure for that.", "Alone, the slab of BN has states deep in its gap, as a face that isn't fully reconstructed does. Its bare levels, the dipole and the work may therefore be far from a real surface's, and so may the line-up where the crystals hardly bond.", "Alone, the slab of BN has rearranged, moving an atom of B by 1.8 Å. Its bare levels are that slab's, and the work is measured against it."]}, "run_times": ["structure search with the learned potential PET-MAD and D3 (93 atoms): 464 s on 16 vCPUs (AMD EPYC).", "r²SCAN+rVV10 potentials and edges of a bulk crystal in our DFT code (2 atoms): 5 s on 16 vCPUs (AMD EPYC).", "HSE06 band edges of a bulk crystal in our DFT code (2 atoms): 6 s on 16 vCPUs (AMD EPYC).", "r²SCAN+rVV10 relaxation of a slab in our DFT code, 3 runs (21 to 93 atoms): 47 to 146 s each on 16 vCPUs (AMD EPYC, Intel Xeon).", "r²SCAN+rVV10 single point of a slab in our DFT code, 3 runs (21 to 93 atoms): 40 to 172 s each on 16 vCPUs (Intel Xeon)."]}